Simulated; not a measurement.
{"property": "ideal shear strength", "host": "BeO", "host_structure": "wurtzite", "load": "shear on (0 0 0 1) along [2 -1 -1 0]", "series": ["Ideal strengths of wurtzite BeO", "The ideal strength of wurtzite crystals in shear on (0 0 0 1) along [2 -1 -1 0]"], "definition": "The crystal's (0 0 0 1) planes, whose normal is z, are sheared evenly towards [2 -1 -1 0], which is x, with its atoms and the other five stresses relaxed. The ideal strength is the first peak of the true stress against the engineering strain, along a path that keeps the cell's periodicity and the symmetry that the load leaves. It is an upper bound for a crystal with no defects, and real ones usually fail far below it.", "method": "r²SCAN, PBEsol and RPBE each relaxed the crystal and followed its own path, in VASP 6.6.1 (a patched build), in a cell of 4 atoms with 3,888 k-points and Gaussian smearing of 0.1 eV. All values are from plane waves to 600 eV and the PAW datasets Be and O_GW_new. Stresses were corrected for the basis's Pulay stress. An optimiser of ours relaxed whatever the load's symmetry leaves free, until what was left should change the stress by about 1% or 0.02 GPa, though a point, even the peak, can be some 6% high where the crystal is about to give way. The highest point was then nudged, within that symmetry, and relaxed again more tightly. A fall of under 2% or 0.03 GPa isn't counted as a peak. The peak is the highest calculated point, so its strain can be off by half a step, and its stress can be about 2% low. HSE06 is a single point at r²SCAN's peak, on 375 k-points. Its stress is the slope of its energy along that path, with r²SCAN's change to the finer mesh added, so it only estimates its own peak. The runs had no spin. r²SCAN's path was tested near its highest stress, and further back if it was unstable there. The test took the phonons by finite displacements (Phonopy), at the 8 wavevectors of a supercell of 32 atoms with 96 k-points, and long waves in every direction from the elastic constants under that stress. It misses instabilities at other wavevectors, and any that has healed by that strain. Wavevectors are in the conventional cell's reciprocal vectors. Gaps are those on the k-mesh. There is no spin–orbit coupling, zero-point motion or temperature.", "known_errors": "On the cases calculated so far, the main method missed its check against published measurements, most of them taken from abstracts or at second hand: a crystal's lowest limit in shear differed from the stress at an indenter's first pop-in by 38% (1.9 GPa) at the median of 22 crystals, and was the higher in 12, and the order was right in 83% of the pairs whose measurements differ by over 30%. In a sample of cases, a finer k-mesh with less smearing moved most peaks by under 1%, but several metals' by up to 7%. Where a curve pauses, the mesh can also decide whether that pause counts as the first peak, and so change the value severalfold. Single points in a second code, our DFT code, on the same structures gave most peak stresses within 2%, and all over 1 GPa within 6%. Where PBEsol's peak was estimated in the same way as HSE06's, as a test, it missed that functional's own by 1% at the median, but by over 10% in a few cases.", "peak_stress_GPa": {"r2SCAN": 27.8, "PBEsol": 25.6, "RPBE": 25.3, "HSE06": 28.1}, "agreement": "The methods span 2.8 GPa, or 10% of their mean size.", "strain_at_the_peak_percent": {"r2SCAN": 31.5, "PBEsol": 31.5, "RPBE": 31.5}, "how_the_path_ends": {"r2SCAN, PBEsol and RPBE": "The stress passes through a smooth peak."}, "earlier_instability": "In r²SCAN no tested phonon or long wave is clearly unstable at a strain of 28.0%, where the stress is 99% of its highest.", "peak_stress_over_modulus_under_this_load_r2SCAN": 0.19, "unstrained_crystal": {"space_group": "P6_3mc (186)", "conventional_cell_to_which_the_indices_refer": {"r2SCAN": {"a_ang": 2.694, "c_ang": 4.376, "gamma": 120.0}, "PBEsol": {"a_ang": 2.696, "c_ang": 4.379, "gamma": 120.0}, "RPBE": {"a_ang": 2.735, "c_ang": 4.441, "gamma": 120.0}}, "modulus_under_this_load_from_the_elastic_constants_r2SCAN_GPa": 147, "the_same_from_a_parabola_through_the_path's_first_three_points_r2SCAN_GPa": 147, "structure_r2SCAN": {"cell_ang": [[2.694, 0.0, 0.0], [-1.347, 2.333, 0.0], [0.0, 0.0, 4.376]], "atoms_ang": ["Be 0.000 1.555 -0.002", "Be 1.347 0.778 2.186", "O 0.000 1.555 1.651", "O 1.347 0.778 3.839"]}}, "path_r2SCAN": {"columns": ["strain_percent", "stress_GPa", "energy_meV_per_atom", "volume_change_percent", "strain_along_z_percent", "the_Be–O_bond_that_stretches_most_ang", "gap_eV"], "rows": ["0.0 | 0.0 | 0.0 | 0.0 | 0.0 | 1.645 | 8.53", "1.4 | 2.05 | 0.6 | 0.0 | 0.0 | 1.649 | 8.5", "3.5 | 5.09 | 3.8 | 0.0 | 0.1 | 1.656 | 8.43", "7.0 | 9.98 | 15.2 | 0.0 | 0.2 | 1.668 | 8.28", "10.5 | 14.5 | 33.7 | 0.1 | 0.5 | 1.68 | 8.12", "14.0 | 18.4 | 58.8 | 0.1 | 0.8 | 1.694 | 7.96", "17.5 | 21.7 | 89.4 | 0.1 | 1.1 | 1.709 | 7.8", "21.0 | 24.3 | 124.7 | 0.1 | 1.5 | 1.724 | 7.65", "24.5 | 26.2 | 163.6 | 0.0 | 1.8 | 1.74 | 7.52", "28.0 | 27.4 | 204.9 | -0.1 | 2.1 | 1.757 | 7.4", "31.5 | 27.8 | 247.7 | -0.3 | 2.2 | 1.775 | 7.31", "35.0 | 27.6 | 290.7 | -0.5 | 2.4 | 1.793 | 7.24", "38.5 | 26.8 | 332.5 | -0.9 | 2.3 | 1.811 | 7.2"]}, "tests_of_stability_r2SCAN": {"columns": ["strain_percent", "lowest_phonon", "stiffness_of_the_softest_long_wave_GPa"], "rows": ["28.0 | 3.40 THz at q = (0, 0, 0.5) | 23.7"]}, "path_PBEsol_strain_percent_and_stress_GPa": "0.0 0.0; 1.4 1.91; 3.5 4.75; 7.0 9.31; 10.5 13.5; 14.0 17.2; 17.5 20.2; 21.0 22.7; 24.5 24.4; 28.0 25.4; 31.5 25.6; 35.0 25.1; 38.5 23.8", "path_RPBE_strain_percent_and_stress_GPa": "0.0 0.0; 1.4 1.86; 3.5 4.63; 7.0 9.08; 10.5 13.2; 14.0 16.8; 17.5 19.8; 21.0 22.1; 24.5 23.9; 28.0 24.9; 31.5 25.3; 35.0 25.1; 38.5 24.2", "at_the_highest_stress_r2SCAN": {"space_group": "Cc (9)", "stresses_xx_yy_zz_yz_xz_xy_GPa_tension_positive": [0.01, 0.02, -0.02, 0.0, 27.8, 0.0], "bonds_in_the_cell_with_their_lengths_unstrained_and_here_ang": ["2 Be–O: 1.64 to 1.77", "2 Be–O: 1.65 to 1.73", "2 Be–O: 1.64 to 1.61", "2 Be–O: 1.64 to 1.59"], "structure": {"cell_ang": [[2.591, 0.0, 0.0], [-1.296, 2.367, 0.0], [1.378, 0.0, 4.473]], "atoms_ang": ["Be -0.023 1.573 0.028", "Be 1.961 0.793 2.265", "O 0.543 1.672 1.658", "O 2.528 0.695 3.895"]}}, "gaps_there_on_HSE06's_mesh_eV": {"HSE06": 8.25, "r2SCAN": 7.31}, "run_times": ["r²SCAN relaxation of the crystal, in VASP (4 atoms): 136 s on 16 vCPUs (AMD EPYC).", "r²SCAN relaxations along the path, in VASP (4 atoms): 1,224 s on 16 vCPUs (Intel Xeon).", "HSE06 single point at the peak, in VASP (4 atoms): 455 s on 32 vCPUs (Intel Xeon).", "r²SCAN single point at the peak, in VASP (4 atoms): 21 s on 16 vCPUs (AMD EPYC).", "r²SCAN phonons and stiffness of the unstrained crystal, in VASP (32 atoms): 719 s on 32 vCPUs (Intel Xeon).", "r²SCAN phonons and stiffness of the strained crystal, in VASP (32 atoms): 2,413 s on 32 vCPUs (AMD EPYC).", "PBEsol relaxation of the crystal, in VASP (4 atoms): 19 s on 16 vCPUs (AMD EPYC).", "PBEsol relaxations along the path, in VASP (4 atoms): 619 s on 16 vCPUs (Intel Xeon).", "RPBE relaxation of the crystal, in VASP (4 atoms): 33 s on 16 vCPUs (AMD EPYC).", "RPBE relaxations along the path, in VASP (4 atoms): 559 s on 16 vCPUs (AMD EPYC)."]}